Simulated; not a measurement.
{"formula": "W5Sb4", "space_group": "I4/m", "property": "Bader charges", "method": {"name": "r²SCAN, with Bader's analysis of the density", "program": "our DFT code", "known_error": "In our tests on over 100 crystals, our DFT code's and VASP's mean charges of an element differed by 0.01 e in the median, and by about 0.3 e at most, in perchlorates, where our DFT code's match a calculation with all the electrons."}, "notes": ["Sites are numbered by element in the order of the structure's list, and are given only where an element's atoms differ by 0.05 e or more.", "A Bader charge is not an oxidation state: in a salt it's usually smaller, and in an alloy it also counts how the atoms share the space.", "Our own script averages the atoms' charges, and gives any maximum of the density on a bond between two like atoms of a non-metal or metalloid to those atoms.", "Electrons between the atoms, as in an electride, count as an atom's unless the density has a maximum there.", "The values leave out spin–orbit coupling."], "caution": "The crystal's structure or ground state is in some doubt; see the notes after the results.", "values": {"mean_charges_e": {"W": 0.25, "Sb": -0.31}, "charges_of_unlike_sites_e": {"W1": 0.31, "W2": 0.23}, "mean_basin_volumes_Å3": {"W": 17.0, "Sb": 23.6}}, "structure": {"cell": {"a": 10.124, "c": 3.504}, "sites": [["W", "2a", 0, 0, 0], ["W", "8h", 0.3123, 0.3898, 0], ["Sb", "8h", 0.0644, 0.292, 0]], "relaxed_in": "r²SCAN", "starting_structure": "a guess, made by putting other elements into a known structure and scaling its cell"}, "ground_state": {"method": "r²SCAN", "program": "our DFT code", "energy_above_hull_meV_per_atom": 382, "magnetic_order": "none"}, "notes_on_the_results": {"notes": ["The remaining notes are on the crystal's structure and ground state.", "Started from a learned potential's guess instead, DFT relaxes the crystal into another form, with space group I4/m and 21.52 Å³ per atom, which is 45 meV per atom lower, and which the energy above the hull doesn't count."]}, "run_times": {"this_property": ["Our DFT code, r²SCAN single point with Bader charges (9 atoms, 648 k-points): 68 s on 4 vCPUs (Intel Xeon)."]}}